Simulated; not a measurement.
{"property": "segregation of a dopant, solute or vacancy to a planar fault", "host": "CdSe", "host_structure": "wurtzite", "fault": "I2 stacking fault on (0 0 0 1)", "guest": "interstitial Na, at a charge of +1", "series": ["Interstitials at the I2 stacking fault on (0 0 0 1) in wurtzite CdSe"], "definition": "A segregation energy is that of the cell with the guest at a site, less that with it at the reference, 12.6 Å from the fault's middle. A negative one means that the fault binds the guest. The cell has a uniform background of opposite charge, and no free carriers. The record is for this charge alone, which needn't be the stable one. The fault is polar: in r²SCAN an electron's potential energy steps by −0.051 eV across it, as the height rises towards the cation face. So a positive guest lies 0.051 eV higher anywhere above the fault, until free carriers screen the step. Its energies are shifted to count from the crystal on the other side, with the repeated cell's own field taken out. Every method takes r²SCAN's step, so they agree more than they otherwise would. ", "method": "r²SCAN in VASP 6.6.1, with plane waves and PAW, in a fixed periodic cell of 192 sites, in which the faults lie 28 Å apart and the guest 15.1 Å from its images. The learned potential PET-MAD, which knows no charge, relaxed 22 starts, in the empty spheres and bonds near the fault and far from it. r²SCAN relaxed every atom from 20 starts, among them the potential's lowest forms, shaken and without symmetry. It took the PAW files Se, Cd and Na_pv, and our own optimiser moved the atoms. Any Bader charges are critic2's, on VASP's grid, and any moments are within the PAW spheres. The plane waves had a cutoff of 350 eV, with Gaussian smearing of 0.01 eV, and energies are taken to zero width. The k-mesh was 2×2×1, shifted off Γ. Each final structure was run with and without spin, unless it had closed shells and a gap of over 0.4 eV, and the lower state kept. HSE06 and PBEsol repeated the main sites as single points on r²SCAN's structures, at 350 and 350 eV. The structures were scaled by 0.992 for PBEsol, which brings the pure host to that functional's own volume. HSE06 began from r²SCAN's spin, at the one k-point (¼, ¼, ¼) and with a coarser grid for the orbitals, and its energies add r²SCAN's change from those to its own mesh and grid. There is no spin–orbit coupling, and no vibration or temperature. Neighbours are listed out to 3.24 Å, or to 1.22 times the nearest one's distance if that is more. The clean fault's and the perfect crystal's values are from smaller cells, with their own meshes and cutoffs. VASP's warning BRMIX is harmless where it comes from starting a charged cell with neutral atoms' densities.", "known_errors": "No segregation energy has been checked against a measurement. Wider or longer cells moved ten guests' energies by 0.003 eV (3%) on average, and at most by 0.019. A search with about three times the starts, and harder shakes, changed one of 32 cases drawn at random by over 0.01 eV: an interstitial H, by 0.08. None of those guests had a lone pair. Any checks and tests that are quoted were made in another program, our DFT code, on like cells. On 33 cases in semiconductors, the two programs' segregation energies differed on average by 0.005 eV (2%) in r²SCAN and 0.004 (2%) in HSE06, and at most by 0.04 of 1.5 eV.", "segregation_energy_on_the_lowest_site_found_in_the_fault's_own_layers_eV": {"r2SCAN": 0.264, "HSE06": 0.274, "PBEsol": 0.264}, "agreement": "The methods agree on the sign. They span 0.01, or 4% of their mean size.", "lowest_site_near_the_fault": {"height_ang": -5.46, "segregation_energy_eV": {"r2SCAN": 0.005, "HSE06": -0.001, "PBEsol": 0.005}}, "sites": [{"height_ang": 1.32, "segregation_energy_eV": {"r2SCAN": 0.285}, "r2SCAN": {"neighbours_ang": "4 Cd at 2.950, 2 Se at 2.998, 2 Se at 3.003, 2 Se at 3.008", "bader_charge_e": 0.8, "gap_on_a_mesh_that_misses_the_band_edges_eV": 1.62}}, {"height_ang": -1.34, "segregation_energy_eV": {"r2SCAN": 0.296}, "r2SCAN": {"neighbours_ang": "2 Se at 2.700, 2 Se at 2.707, 1 Cd at 3.194, 4 Cd at 3.202, 1 Cd at 3.208", "bader_charge_e": 0.8, "gap_on_a_mesh_that_misses_the_band_edges_eV": 1.64}}, {"height_ang": 2.2, "segregation_energy_eV": {"r2SCAN": 0.314}, "r2SCAN": {"neighbours_ang": "3 Se at 2.703, 1 Se at 2.707, 2 Cd at 3.197, 2 Cd at 3.202, 2 Cd at 3.208", "bader_charge_e": 0.8, "gap_on_a_mesh_that_misses_the_band_edges_eV": 1.63}}, {"height_ang": -2.23, "segregation_energy_eV": {"r2SCAN": 0.264, "HSE06": 0.274, "PBEsol": 0.264}, "r2SCAN": {"neighbours_ang": "3 Cd at 2.949, 1 Cd at 2.955, 1 Se at 2.989, 2 Se at 2.998, 2 Se at 3.005, 1 Se at 3.018", "bader_charge_e": 0.8, "gap_on_a_mesh_that_misses_the_band_edges_eV": 1.64}}, {"height_ang": 5.16, "segregation_energy_eV": {"r2SCAN": 0.054}, "r2SCAN": {"neighbours_ang": "3 Se at 2.895, 2 Cd at 3.032, 1 Cd at 3.037, 1 Se at 3.157, 2 Se at 3.168, 3 Cd at 3.517", "bader_charge_e": 0.8, "gap_on_a_mesh_that_misses_the_band_edges_eV": 1.63}}, {"height_ang": -5.46, "segregation_energy_eV": {"r2SCAN": 0.005, "HSE06": -0.001, "PBEsol": 0.005}, "r2SCAN": {"neighbours_ang": "1 Se at 2.886, 2 Se at 2.896, 1 Cd at 3.032, 2 Cd at 3.040, 2 Se at 3.159, 1 Se at 3.169, 2 Cd at 3.508, 1 Cd at 3.518", "bader_charge_e": 0.8, "gap_on_a_mesh_that_misses_the_band_edges_eV": 1.67}}, {"height_ang": 12.26, "segregation_energy_eV": {"r2SCAN": 0.052}, "r2SCAN": {"neighbours_ang": "1 Se at 2.888, 2 Se at 2.894, 1 Cd at 3.034, 2 Cd at 3.042, 2 Se at 3.160, 1 Se at 3.171, 2 Cd at 3.510, 1 Cd at 3.517", "bader_charge_e": 0.8, "gap_on_a_mesh_that_misses_the_band_edges_eV": 1.67}}, {"height_ang": -12.57, "role": "the reference", "stands_at_eV": 0.0, "r2SCAN": {"neighbours_ang": "2 Se at 2.894, 1 Se at 2.905, 2 Cd at 3.030, 1 Cd at 3.041, 1 Se at 3.143, 2 Se at 3.159, 1 Cd at 3.515, 2 Cd at 3.526", "bader_charge_e": 0.8, "gap_on_a_mesh_that_misses_the_band_edges_eV": 1.69}}], "clean_fault_r2SCAN": {"energy_mJ_per_m2": 1.7, "expansion_along_the_normal_ang": 0.0, "volume_for_each_site_ang3": 29.0}, "perfect_crystal_r2SCAN": {"space_group": "P6_3mc (186)", "unstrained_cell_to_which_the_indices_refer": {"a_ang": 4.347, "b_ang": 4.347, "c_ang": 7.089, "alpha": 90.0, "beta": 90.0, "gamma": 120.0}, "bulk_modulus_at_fixed_shape_and_sites_GPa": 52, "unstrained_gap_on_its_own_denser_mesh_eV": 1.08}, "structures_r2SCAN": {"about": "The atoms are those nearest the guest, in Å from it, with z along the fault's normal.", "cell_ang": [[13.04, -7.529, 0.0], [0.0, 15.057, 0.0], [-2.173, -1.255, 28.355]], "at_a_height_of_-2.23_ang": ["Na 0.000 0.000 0.000", "Cd -0.008 2.778 -0.986", "Cd 2.402 -1.396 -0.986", "Cd -0.008 -0.004 2.951", "Cd -2.414 -1.395 -0.980", "Se 2.114 1.220 -1.724", "Se -2.128 1.220 -1.722", "Se -0.007 -2.454 -1.722", "Se 2.117 -1.234 1.736", "Se -0.011 2.452 1.736", "Se -2.136 -1.232 1.740"], "at_the_reference": ["Na 0.000 0.000 0.000", "Se 0.008 -2.502 1.455", "Se -2.163 1.259 1.455", "Se 2.177 1.257 1.455", "Cd -2.379 1.388 -1.265", "Cd 0.013 -2.754 -1.265", "Cd 2.396 1.384 -1.261", "Se -2.102 -1.214 -1.997", "Se 2.125 -1.215 -1.997", "Se 0.010 2.448 -1.998", "Cd -2.213 -1.277 2.414", "Cd 2.230 -1.278 2.413", "Cd 0.007 2.571 2.413"]}, "run_times": ["r²SCAN relaxation of the perfect crystal, in VASP (4 atoms): 225 s on 16 vCPUs (AMD EPYC).", "r²SCAN relaxation of a fault, with single points of it and of the perfect crystal, in VASP, 2 runs (16 to 28 atoms): 248 to 739 s each on 32 vCPUs (AMD EPYC).", "a search of a guest's sites and forms on the learned potential PET-MAD (192 atoms): 179 s on 16 vCPUs (AMD EPYC).", "r²SCAN runs of the wide cell without a guest, in VASP, 2 runs (192 atoms): 1,431 to 6,526 s each on 32 vCPUs (AMD EPYC).", "r²SCAN relaxation and single point of a guest at one site, in VASP, 20 runs (193 atoms): 3,657 to 32,000 s each on 32 vCPUs (AMD EPYC, Intel Xeon).", "HSE06 single points on r²SCAN's structures, in VASP, 3 runs (193 atoms): 7,701 to 11,559 s each on 32 vCPUs (AMD EPYC).", "PBEsol search for the perfect crystal's volume, in VASP (4 atoms): 29 s on 16 vCPUs (Intel Xeon).", "PBEsol single points on r²SCAN's structures, in VASP, 3 runs (193 atoms): 760 to 1,057 s each on 32 vCPUs (AMD EPYC)."]}